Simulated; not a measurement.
{"formula": "Hf(P2S6)2", "space_group": "I4_1/a", "property": "orbital make-up of the electronic states", "method": {"name": "r²SCAN, with Löwdin's projections of the states", "program": "our DFT code", "known_error": "In our tests on 61 crystals, our DFT code and VASP agreed within 0.05 eV on a centre and 1 point on a share nine times in ten, but another choice of orbitals often changes a share by 10 to 60% of itself, and typically moves a centre by 0.1 eV, or by 0.3 for an early metal's d and 0.7 for a metal's p."}, "notes": ["Our DFT code projects the states on free atoms' orbitals, made orthogonal by Löwdin's method, and our own script averages over energy, so counts and shares are approximate.", "A shell's centre is the mean energy of the middle 80% of its filled states, over all its element's atoms, and its marks are the means around their 10% and 90% points. Its count includes its share of the bonds, so a formally empty shell has one too.", "Energies are from the valence-band top, and states are counted down to −17 eV. A shell may have gaps between its marks, so its centre is a mean and needn't be a level. Weight in a distant band can pull a mark far out, and the centre too.", "The shares of the highest filled and the lowest empty state are means over any states that are degenerate with them. Those within 0.3 eV can differ, since a flatter band nearby can outweigh that state.", "The rest of the states lies in shells that aren't named, such as most elements' outer s, or in no orbital, as between the atoms. Most metals' empty p shells aren't projected on, so their neighbours' counts and shares take in part of that weight.", "These states are calculated without spin–orbit coupling, which would split Hf 5d.", "The remaining notes are on the crystal's structure and ground state.", "The gap in r²SCAN is typically 20 to 30% too narrow, by our tests."], "values": {"filled_shells": {"Hf 5d": {"electrons_per_atom": 2.5, "centre_eV": null, "lower_mark_eV": null, "upper_mark_eV": -0.8}, "P 3p": {"electrons_per_atom": 2.8, "centre_eV": null, "lower_mark_eV": null, "upper_mark_eV": -3.3}, "S 3p": {"electrons_per_atom": 4.4, "centre_eV": -2.57, "lower_mark_eV": -6.5, "upper_mark_eV": -0.5}}, "shares_within_0.3_eV_of_the_valence_band_top_percent": {"S 3p": 95, "P 3p": 1, "Hf 5d": 1, "the rest": 3}, "shares_within_0.3_eV_of_the_conduction_band_bottom_percent": {"S 3p": 45, "Hf 5d": 19, "P 3p": 13, "the rest": 23}, "shares_of_the_highest_filled_state_percent": {"S 3p": 95, "Hf 5d": 1, "P 3p": 1, "the rest": 2}, "shares_of_the_lowest_empty_state_percent": {"S 3p": 48, "Hf 5d": 17, "P 3p": 12, "the rest": 23}}, "structure": {"origin_choice": 2, "cell": {"a": 12.894, "c": 9.678}, "sites": [["Hf", "4a", 0, 0.25, 0.125], ["P", "16f", 0.0063, 0.0696, 0.3786], ["S", "16f", 0.0717, 0.4232, 0.5732], ["S", "16f", 0.0724, 0.3638, 0.9037], ["S", "16f", 0.0881, 0.424, 0.2138]], "relaxed_in": "r²SCAN", "starting_structure": "a guess, made by putting other elements into another crystal's structure, and relaxing or resizing it with learned potentials"}, "ground_state": {"method": "r²SCAN", "program": "our DFT code", "energy_above_hull_meV_per_atom": 7, "magnetic_order": "none"}, "notes_on_the_results": {"notes": ["Part of Hf 5d lies far down, among the s bands, which pull its lower mark down to −10.7 eV, and can pull its centre too, which comes out at −3.11 eV, so neither is given as a value.", "Part of P 3p lies far down, among the s bands, which pull its lower mark down to −13.6 eV, and can pull its centre too, which comes out at −7.53 eV, so neither is given as a value."]}, "run_times": {"this_property": ["Our DFT code, r²SCAN single point with density of states (34 atoms, 4×4×4 k-mesh, 7×7×7 k-mesh for the density of states): 64 s on 16 vCPUs (AMD EPYC)."]}}